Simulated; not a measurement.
{"formula": "KAs4O6At", "space_group": "P6/mmm", "property": "Bader charges", "method": {"name": "r²SCAN+rVV10, with Bader's analysis of the density", "program": "our DFT code", "known_error": "In our tests on over 100 crystals, our DFT code's and VASP's mean charges of an element differed by 0.01 e in the median, and by about 0.3 e at most, in perchlorates, where our DFT code's match a calculation with all the electrons."}, "notes": ["A Bader charge is not an oxidation state: in a salt it's usually smaller, and in an alloy it also counts how the atoms share the space.", "Our own script averages the atoms' charges, and gives any maximum of the density on a bond between two like atoms of a non-metal or metalloid to those atoms.", "The values leave out spin–orbit coupling.", "The remaining notes are on the crystal's structure and ground state.", "Nearly all the compounds of At from which the hull is built are copies of like elements' compounds, so a missing competing phase is likelier than usual.", "Spin–orbit coupling, left out unless a result names it, is strong in At. In our r²SCAN tests it raised four astatides' formation energies by 0.2 eV per At atom, lowered KAtF₄'s by as much, and narrowed the astatides' gaps by up to 0.9 eV.", "The gap in r²SCAN+rVV10 is typically 20 to 30% too narrow, by our tests.", "With spin–orbit coupling a gap in r²SCAN+rVV10 is usually too narrow, so it needn't be nearer the real one than the gap without."], "structure": {"cell": {"a": 5.281, "c": 9.143}, "sites": [["K", "1a", 0, 0, 0], ["As", "4h", "1/3", "2/3", 0.2797], ["O", "6i", 0.5, 0, 0.173], ["At", "1b", 0, 0, 0.5]], "relaxed_in": "r²SCAN+rVV10", "starting_structure": "a guess, made by putting other elements into another crystal's structure, with its cell estimated from like compounds, by learned potentials and a fit to DFT's volumes"}, "values": {"mean_charges_e": {"K": 0.91, "As": 1.71, "O": -1.2, "At": -0.52}, "mean_basin_volumes_Å3": {"K": 20.7, "As": 15.8, "O": 15.3, "At": 45.1}}, "ground_state": {"method": "r²SCAN+rVV10", "program": "our DFT code", "energy_above_hull_meV_per_atom": 0, "magnetic_order": "none"}, "run_times": {"this_property": ["Our DFT code, r²SCAN+rVV10 single point with Bader charges (12 atoms, 196 k-points): 29 s on 4 vCPUs (Intel Xeon)."]}}